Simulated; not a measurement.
{"formula": "Hf2NbRh5", "space_group": "Pbam", "property": "plasma frequency and Fermi velocity", "method": {"name": "r²SCAN", "program": "The DFT code and BoltzTraP2 26.3.1", "known_error": "In our tests on 28 metals, its plasma frequencies missed the measured ones by 13% in the median and were mostly too high, most of all in the magnets Fe and FeSn, at 1.7 and 2.6 times the measured."}, "notes": ["BoltzTraP2 interpolated the bands from 368 irreducible k-points. The sums over the Fermi surface are at 300 K, without spin–orbit coupling. The plasma frequency is Drude's, unscreened. All electrons are taken to have one mean free path λ, which isn't calculated. Correlations that make electrons heavier are left out."], "values": {"plasma_frequency_eV": 2.98, "rms_fermi_velocity_1e5_m_per_s": 3.73, "resistivity_times_mean_free_path_1e-16_ohm_m2": 22.6, "lowest_plasma_frequency_eV": 2.74, "highest_plasma_frequency_eV": 3.37, "resistivity_times_mean_free_path_along_best_axis_1e-16_ohm_m2": 18.5, "resistivity_times_mean_free_path_along_worst_axis_1e-16_ohm_m2": 26.5}, "structure": {"cell": {"a": 5.545, "b": 10.817, "c": 4.238}, "sites": [["Hf", "4g", 0.1606, 0.354, 0], ["Nb", "2b", 0, 0, 0.5], ["Rh", "2d", 0, 0.5, 0.5], ["Rh", "4g", 0.1813, 0.1037, 0], ["Rh", "4h", 0.093, 0.7613, 0.5]], "relaxed_in": "r²SCAN", "starting_structure": "a guess, made by putting other elements into another crystal's structure, and relaxing or resizing it with learned potentials"}, "ground_state": {"method": "r²SCAN", "program": "dft", "energy_above_hull_meV_per_atom": 0, "magnetic_order": "none"}, "notes_on_the_results": {"notes": ["The plasma frequency is 3.37 eV along b, 2.80 along c and 2.74 along a, with a root mean square of 2.98. On their own k-mesh, these sums have 0.39 states per eV and atom at the Fermi level.", "The resistivity times λ is 18.5 × 10⁻¹⁶ Ω m² along b, 24.6 along c and 26.5 along a, with a harmonic mean of 22.6."]}, "run_times": {"this_property": ["r²SCAN single point with band energies, 5 runs (16 atoms, 180 k-points): from 31 s (bands at 64 k-points) to 87 s (bands at 368 k-points) on 16 vCPUs (Intel Xeon), summing to 4.4 min.", "BoltzTraP2, band interpolation and Boltzmann transport, 3 runs (16 atoms, 8 bands): from 4 s (64 irreducible k-points) to 5 s (158 irreducible k-points) on 4 vCPUs (AMD EPYC), summing to 13 s.", "Together these used 71 vCPU-minutes."]}}